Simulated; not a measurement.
{"property": "segregation of a dopant, solute or vacancy to a planar fault", "host": "Ge", "host_structure": "diamond-cubic", "fault": "intrinsic stacking fault on (1 1 1)", "guest": "Sb on a site of Ge, neutral, with its carrier, as in a heavily doped crystal", "series": ["Guests on sites of Ge at the intrinsic stacking fault on (1 1 1) in diamond-cubic Ge"], "definition": "A segregation energy is that of the cell with the guest at a site, less that with it at the reference, 12.7 Å from the fault's middle. A negative one means that the fault binds the guest. The record is for this charge alone, which needn't be the stable one. The dopant's carrier stays in the cell, at 2.3×10²⁰ per cm³, so a shallow one stands for a heavily doped crystal, and not for a lone neutral dopant.", "method": "r²SCAN in VASP 6.6.1, with plane waves and PAW, in a fixed periodic cell of 192 sites, in which the faults lie 26 Å apart and the guest 13.9 Å from its images. The learned potential PET-MAD, which knows no charge, relaxed 20 starts, with the guest or its neighbours pushed off each site. r²SCAN relaxed every atom, from each ideal site, shaken and without symmetry. It took the PAW files Ge and Sb_GW, and our own optimiser moved the atoms. Any Bader charges are critic2's, on VASP's grid, and any moments are within the PAW spheres. The plane waves had a cutoff of 350 eV, with Gaussian smearing of 0.05 eV, and energies are taken to zero width. It was relaxed on 3×3×1 k-points, and its energy is on 5×5×2. Each final structure was run with and without spin, on the coarser mesh, unless it had closed shells and a gap of over 0.4 eV, and the lower state kept. HSE06 and PBEsol repeated the main sites as single points on r²SCAN's structures, at 350 and 350 eV. The structures were scaled by 1.004 for PBEsol, which brings the pure host to that functional's own volume. HSE06 began from r²SCAN's spin, at the one k-point (¼, ¼, ¼) and with a coarser grid for the orbitals, and its energies add r²SCAN's change from those to its own mesh and grid. There is no spin–orbit coupling, and no vibration or temperature. Neighbours are listed out to 3.00 Å, or to 1.22 times the nearest one's distance if that is more. The clean fault's and the perfect crystal's values are from smaller cells, with their own meshes and cutoffs.", "known_errors": "No segregation energy has been checked against a measurement. Wider or longer cells moved ten guests' energies by 0.003 eV (3%) on average, and at most by 0.019. A search with about three times the starts, and harder shakes, changed one of 32 cases drawn at random by over 0.01 eV: an interstitial H, by 0.08. None of those guests had a lone pair. Any checks and tests that are quoted were made in another program, our DFT code, on like cells. On 33 cases in semiconductors, the two programs' segregation energies differed on average by 0.005 eV (2%) in r²SCAN and 0.004 (2%) in HSE06, and at most by 0.04 of 1.5 eV.", "doubts": ["Some of these results are doubtful; see the notes after them."], "segregation_energy_on_the_site_nearest_the_fault's_middle_eV": {"r2SCAN": -0.073, "HSE06": -0.07, "PBEsol": -0.065}, "agreement": "The methods agree on the sign. They span 0.008, or 12% of their mean size.", "sites": [{"height_ang": -0.41, "segregation_energy_eV": {"r2SCAN": -0.073, "HSE06": -0.07, "PBEsol": -0.065}, "r2SCAN": {"without_the_guest": {"stacking": "hexagonal", "neighbours_ang": "3 Ge at 2.462, 1 Ge at 2.476"}, "neighbours_ang": "3 Ge at 2.638, 1 Ge at 2.652", "move_off_the_site_ang": 0.0, "bader_charge_e": 0.0, "segregation_on_the_coarser_mesh_eV": -0.07}}, {"height_ang": -2.89, "segregation_energy_eV": {"r2SCAN": -0.05, "HSE06": -0.047, "PBEsol": -0.043}, "r2SCAN": {"without_the_guest": {"stacking": "hexagonal", "neighbours_ang": "3 Ge at 2.460, 1 Ge at 2.476"}, "neighbours_ang": "3 Ge at 2.637, 1 Ge at 2.648", "move_off_the_site_ang": 0.0, "bader_charge_e": 0.0, "segregation_on_the_coarser_mesh_eV": -0.047}}, {"height_ang": -3.71, "segregation_energy_eV": {"r2SCAN": -0.033}, "r2SCAN": {"without_the_guest": {"stacking": "cubic", "neighbours_ang": "4 Ge at 2.460"}, "neighbours_ang": "4 Ge at 2.637", "move_off_the_site_ang": 0.0, "bader_charge_e": 0.0, "segregation_on_the_coarser_mesh_eV": -0.03}}, {"height_ang": -10.27, "segregation_energy_eV": {"r2SCAN": -0.003}, "r2SCAN": {"without_the_guest": {"stacking": "cubic", "neighbours_ang": "4 Ge at 2.459"}, "neighbours_ang": "4 Ge at 2.635", "move_off_the_site_ang": 0.0, "bader_charge_e": 0.0, "segregation_on_the_coarser_mesh_eV": -0.001}}, {"height_ang": -12.73, "role": "the reference", "stands_at_eV": 0.0, "r2SCAN": {"without_the_guest": {"stacking": "cubic", "neighbours_ang": "4 Ge at 2.459"}, "neighbours_ang": "4 Ge at 2.635", "move_off_the_site_ang": 0.0, "bader_charge_e": 0.0}}], "relaxation_volume_at_the_reference_from_the_cell's_pressure_r2SCAN_ang3": 18.9, "clean_fault_r2SCAN": {"energy_mJ_per_m2": 77.3, "expansion_along_the_normal_ang": 0.038, "volume_for_each_site_ang3": 22.94}, "perfect_crystal_r2SCAN": {"space_group": "Fd-3m (227)", "unstrained_cell_to_which_the_indices_refer": {"a_ang": 5.68, "b_ang": 5.68, "c_ang": 5.68, "alpha": 90.0, "beta": 90.0, "gamma": 90.0}, "bulk_modulus_at_fixed_shape_and_sites_GPa": 73, "unstrained_gap_on_its_own_denser_mesh_eV": 0.37}, "structures_r2SCAN": {"about": "The atoms are those nearest the guest, in Å from it, with z along the fault's normal.", "cell_ang": [[12.049, -6.957, 0.0], [0.0, 13.913, 0.0], [0.0, 0.0, 26.272]], "at_a_height_of_-0.41_ang": ["Sb 0.000 0.000 0.000", "Ge 2.153 1.242 0.884", "Ge 0.001 -2.485 0.885", "Ge -2.152 1.243 0.885", "Ge 0.001 0.000 -2.652", "Ge -2.041 -3.510 -0.009", "Ge -4.060 -0.013 -0.008", "Ge 2.019 3.523 -0.008", "Ge 2.042 -3.510 -0.009", "Ge -2.018 3.524 -0.009", "Ge 4.062 -0.014 -0.008", "Ge -2.041 1.179 -3.324", "Ge 0.001 -2.358 -3.325", "Ge 2.043 1.179 -3.325", "Ge 2.024 1.169 3.350", "Ge 0.000 -2.338 3.350", "Ge -2.024 1.169 3.350", "Ge 0.000 0.000 4.121"], "at_the_reference": ["Sb 0.000 0.000 0.000", "Ge 2.150 1.241 -0.882", "Ge 0.000 -2.482 -0.881", "Ge -2.150 1.241 -0.883", "Ge 0.001 0.000 2.636", "Ge 2.018 3.522 0.009", "Ge 4.059 -0.013 0.009", "Ge -2.041 -3.509 0.009", "Ge 2.041 -3.509 0.010", "Ge -4.060 -0.013 0.009", "Ge -2.019 3.522 0.010", "Ge -2.043 -1.179 3.311", "Ge 0.000 2.360 3.310", "Ge 2.018 1.166 -3.332", "Ge 2.044 -1.179 3.311", "Ge -0.001 -2.331 -3.332", "Ge -2.020 1.166 -3.333"]}, "notes_on_the_results": {"doubts": ["In HSE06 a structure had a closed gap at its one k-point."]}, "run_times": ["r²SCAN relaxation of the perfect crystal, in VASP (2 atoms): 169 s on 16 vCPUs (AMD EPYC).", "r²SCAN relaxation of a fault, with single points of it and of the perfect crystal, in VASP (16 atoms): 243 s on 32 vCPUs (AMD EPYC).", "a search of a guest's sites and forms on the learned potential PET-MAD (192 atoms): 106 s on 16 vCPUs (AMD EPYC).", "r²SCAN runs of the wide cell without a guest, in VASP, 2 runs (192 atoms): 1,372 to 3,883 s each on 32 vCPUs (AMD EPYC, Intel Xeon).", "r²SCAN relaxation and single point of a guest at one site, in VASP, 5 runs (192 atoms): 6,887 to 11,742 s each on 32 vCPUs (AMD EPYC, Intel Xeon).", "HSE06 single points on r²SCAN's structures, in VASP, 3 runs (192 atoms): 2,841 to 3,681 s each on 32 vCPUs (AMD EPYC).", "PBEsol search for the perfect crystal's volume, in VASP (2 atoms): 15 s on 16 vCPUs (AMD EPYC).", "PBEsol single points on r²SCAN's structures, in VASP, 3 runs (192 atoms): 4,378 to 6,159 s each on 32 vCPUs (AMD EPYC)."]}